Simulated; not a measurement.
{"formula": "WRuIr2", "space_group": "Cmcm", "property": "orbital make-up of the electronic states", "method": {"name": "r²SCAN, with Löwdin's projections of the states", "program": "our DFT code", "known_error": "In our tests on 61 crystals, our DFT code and VASP agreed within 0.05 eV on a centre and 1 point on a share nine times in ten, but another choice of orbitals often changes a share by 10 to 60% of itself, and typically moves a centre by 0.1 eV, or by 0.3 for an early metal's d and 0.7 for a metal's p."}, "notes": ["Our DFT code projects the states on free atoms' orbitals, made orthogonal by Löwdin's method, and our own script averages over energy, so counts and shares are approximate.", "A shell's centre is the mean energy of the middle 80% of its filled states, over all its element's atoms, and its marks are the means around their 10% and 90% points. Its count includes its share of the bonds, so a formally empty shell has one too.", "Energies are from the Fermi level, and states are counted down to −12 eV, or −17 for W 5d. A shell may have gaps between its marks, so its centre is a mean and needn't be a level. Weight in a distant band can pull a mark far out, and the centre too.", "Densities of states are of both spins, and are converged to about 5%, except beside narrow peaks and in dips. Those at the Fermi level are averaged over about 0.1 eV, so beside a steep edge they take in its tail.", "The rest of the states lies in shells that aren't named, such as most elements' outer s, or in no orbital, as between the atoms. Most metals' empty p shells aren't projected on, so their neighbours' counts and shares take in part of that weight.", "These states are calculated without spin–orbit coupling, which would split Ir 5d and W 5d."], "caution": "The crystal's structure or ground state is in some doubt; see the notes after the results.", "values": {"filled_shells": {"W 5d": {"electrons_per_atom": 4.8, "centre_eV": -3.66, "lower_mark_eV": -6.6, "upper_mark_eV": -1.1}, "Ru 4d": {"electrons_per_atom": 7.2, "centre_eV": -3.27, "lower_mark_eV": -6.3, "upper_mark_eV": -0.9}, "Ir 5d": {"electrons_per_atom": 7.8, "centre_eV": -3.96, "lower_mark_eV": -6.5, "upper_mark_eV": -1.3}}, "states_at_the_fermi_level_per_eV_per_atom": 0.39, "mean_states_per_eV_per_atom_in_ranges_from_the_fermi_level": {"−1.5 to 0 eV": 0.78, "−0.3 to 0 eV": 0.37, "0 to 0.3 eV": 0.42, "0 to 1.5 eV": 0.77}, "shares_at_the_fermi_level_percent": {"Ir 5d": 42, "Ru 4d": 33, "W 5d": 15, "the rest": 10}, "states_at_the_fermi_level_per_eV_per_atom_of_its_element": {"W 5d": 0.24, "Ru 4d": 0.51, "Ir 5d": 0.32}}, "structure": {"cell": {"a": 5.468, "b": 9.55, "c": 4.373}, "sites": [["W", "4c", 0, 0.1685, 0.25], ["Ru", "4c", 0, 0.6661, 0.25], ["Ir", "8g", 0.2484, 0.4163, 0.25]], "relaxed_in": "r²SCAN", "starting_structure": "a guess, made by putting other elements into another crystal's structure, and relaxing or resizing it with learned potentials"}, "ground_state": {"method": "r²SCAN", "program": "our DFT code", "energy_above_hull_meV_per_atom": 0, "magnetic_order": "none"}, "notes_on_the_results": {"notes": ["Within 1.5 eV of the Fermi level the density of states, per eV and atom and averaged over about 0.1 eV, is highest (1.43) at +1.20 eV. Within 1.5 eV of the Fermi level it is lowest (0.36) at −0.25 eV.", "The remaining notes are on the crystal's structure and ground state.", "Learned potentials relaxed some other structures of this formula and put them higher, and DFT didn't calculate them, so one may still be lower."]}, "run_times": {"this_property": ["Our DFT code, r²SCAN single point with density of states (8 atoms, 8×8×8 k-mesh, 2,940-point k-mesh for the density of states): 21 s on 16 vCPUs (AMD EPYC)."]}}